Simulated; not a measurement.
{"material": "Pa-3 CoS₂(100) on Fd-3m Ge(100)", "family": "metals on semiconductors and insulators", "design": {"substrate": "Ge", "film": "CoS2", "fit": 1}, "method": "One abrupt interface between two stoichiometric slabs in vacuum, at 0 K, with the film strained to the substrate. Indices are on the axes of each space group's standard setting. Each crystal was relaxed beforehand in r²SCAN+rVV10 in VASP. The learned potential PET-MAD ranked its faces and endings, and with D3 chose the arrangement, and but for magnetic metals and some other magnets set the film's thinning and inner displacements and each slab's far face, which DFT holds as they are. r²SCAN+rVV10 in our DFT code (PAW, 480 eV, dipole correction) relaxed up to 6 Å on each side of the interface, and the same atoms of each slab alone, for up to three pairs of endings. The values are those of the pair with the highest work of separation less the cost of its two cuts, which is the potential's less what the bare slabs gain in DFT. Band edges are those of the unstrained bulk crystals in HSE06, plus any spin–orbit shift from r²SCAN in VASP, lined up by the atoms' potentials in each slab's middle, and followed to the interface along any field there.", "check_against_measurements": {"summary": "The barriers were compared with published measurements on 249 pairs, whatever face was measured and with a pair's two barriers related by its measured gap, and were 0.45 eV off for electrons and 0.53 for holes (root mean square), with the largest misses on wide gaps. Their differences between two substrates under one metal beat predicting none, though for electrons only narrowly without the gaps of over 5 eV, but those between two metals on one substrate didn't: they were 0.44 eV off against 0.38, though 70% of those measured at 0.2 eV or more had the right sign. The works were compared with those of 62 pairs, mostly from liquid drops on ceramics or glass and then raised by 28% (the median by which the solid metals' calculated surface energies exceed their liquids' measured surface tensions), and were 0.76 J/m² too high on average, most of all on nitrides, SiC and diamond, and their differences were worse than predicting none (1.04 against 0.54 J/m²). The dipole is unchecked. Where two metals' barriers were calculated to differ by 0.65 eV or more, the measured difference was typically a third of that, so a ranking of metals is the calculation's, and may not hold in real contacts. The 25 electron barriers that were calculated at 0.6 eV or less, with 1.5 eV or more for holes, were 0.5 eV too low on average. About a fifth of the library was added after this comparison: most of its magnets, ordered alloys and semimetals, every crystal of over 24 atoms, and those with Pr, Nd or a noble gas. Eleven electron barriers with those metals, seven of them Cr's, were then 0.77 eV off, or 0.43 without Cr on BN, which was 2.2 eV too low. Three more were stopped unfinished.", "properties": {"electron barrier": {"bar": "missed, with an error in a change of substrate of 0.63 eV, against a bar of 0.40 and 1.31 for predicting no change", "least_change_taken_as_resolved": "0.65 eV"}, "hole barrier": {"bar": "missed, with an error in a change of substrate of 0.80 eV, against a bar of 0.40 and 1.71 for predicting no change", "least_change_taken_as_resolved": "0.8 eV"}}, "failed": {"a barrier's change between two metals on one substrate": "an error of 0.44 eV, against a bar of 0.40 and 0.38 for predicting no change", "work of separation": "an error in a change of 1.04 J/m², against a bar of 0.45 and 0.54 for predicting no change"}}, "known_limit": "Against measurements of liquid metals on crystals with a gap, this method's works of separation did worse than predicting no change. They are those of ideal, clean faces, and can be many times the measured ones, above all on diamond, SiC and nitrides. Our DFT code often warns that a k-mesh, which is shifted off Γ, lacks the crystal's symmetry. For 107 bulk crystals with that warning, the HSE06 gaps were within 0.1 eV of VASP's. Its effect on the slabs is untested.", "warnings": ["r²SCAN often makes a magnetic metal's moments too large, as it may CoS₂'s.", "Nothing tests how far the two crystals would react in time, or whether this interface could be grown. Other faces, endings or oxygen contents can give very different values."], "caution": "Some of these results are doubtful; see the notes after them.", "substrate": {"formula": "Ge", "space_group": "Fd-3m", "lattice_lengths_A": [5.658, 5.658, 5.658], "face": "(100)", "cells_in_the_ending": 1, "outer_planes_before_relaxing": "Ge, Ge at 1.4 Å, Ge at 2.8 Å", "hse06_gap_eV": 0.67, "r2scan_rvv10_gap_without_spin_orbit_coupling_eV": 0.44, "spin_orbit_coupling_included": true, "bare_ionisation_energy_eV": 4.57, "bare_electron_affinity_eV": 3.9}, "film": {"formula": "CoS2", "space_group": "Pa-3", "lattice_lengths_A": [5.504, 5.504, 5.504], "face": "(100)", "cells_in_the_ending": 1, "outer_planes_before_relaxing": "S₂, Co₂ at 0.6 Å, S₂ at 1.2 Å, S₂ at 2.8 Å", "on_the_relaxed_bare_face": "each element's outermost atom lies at a depth of 0.0 Å for S and 0.7 Å for Co", "note": "The lattice lengths are the unstrained crystal's, and the bare levels the strained film's.", "bare_work_function_eV": 4.97}, "fit": "1 cell of CoS₂(100) on 2 of Ge(100), with [001] along [001], in 32.0 Å² and 66 atoms; the film is strained by +2.8% and +2.8% in the plane and −3.1% along its normal", "values": {"electron_barrier_eV": 0.98, "hole_barrier_eV": -0.31, "work_of_separation_J_per_m2": 1.44, "shortest_distance_across_A": 2.4, "interface_dipole_eV": 0.09}, "standard_errors": {"electron_barrier_eV": 0.31, "hole_barrier_eV": 0.31, "interface_dipole_eV": 0.31}, "definitions": {"electron_barrier_eV": "The substrate's conduction edge less the Fermi level.", "hole_barrier_eV": "The Fermi level less the substrate's valence edge.", "work_of_separation_J_per_m2": "The energy to part the interface into two relaxed slabs, with the film still strained.", "shortest_distance_across_A": "The shortest distance between an atom of the substrate and one of the film.", "interface_dipole_eV": "How far joining raises the film's levels against the substrate's, from where a common vacuum level puts them.", "standard_errors": "Rough allowances for tied endings, a field in a slab, charge in r²SCAN's bands or a semimetal's gap on the k-mesh. They aren't statistical, and leave out the method's own error."}, "search": ["the learned potential PET-MAD, with D3's dispersion, relaxed 32 placings, and has a work of separation of 1.55 J/m² for this one", "Ge ends, before relaxing and in one cell of its face, in Ge, Ge at 1.4 Å, Ge at 2.8 Å", "CoS₂ ends, before relaxing and in one cell of its face, in S₂, Co₂ at 0.6 Å, S₂ at 1.2 Å, S₂ at 2.8 Å", "the far face of Ge, away from the interface, is capped with hydrogen, which the count of atoms includes", "the potential has no spin, and was given Ni in place of Co", "in the search, magnetic CoS₂ kept its bulk's structure throughout"], "other_endings": [], "bonding": "shortest distance across 2.40 Å (Co–Ge, the film's atom first); contacts within 1.17 times their covalent radii and 0.7 Å of both atoms' shortest: Co–Ge 6.2 per nm² at 2.40–2.45 Å", "magnetism": ["bulk CoS₂ is ferromagnetic, with 1.0 µB on Co and 1.0 µB for each formula unit, which came lowest from 6 collinear starts in VASP's r²SCAN before it was relaxed, by 59 meV for each magnetic atom; longer and non-collinear orders weren't tried, and the real crystal's may differ", "in our DFT code's spheres, which differ from VASP's, its magnetic atoms nearest the interface have 0.2 to 0.4 µB on Co, against 1.1 µB on Co at the bare face; inside the slab they have 1.0 µB on Co", "with spins started as in the bulk, the joined cell has 8.2 µB, and its parts 10.0"], "moments_of_the_structures_atoms_bohr_magnetons": [-0.0, -0.0, 0.0, -0.0, -0.0, -0.0, -0.0, -0.0, -0.0, -0.0, -0.0, -0.0, -0.0, -0.0, -0.01, -0.03, -0.0, -0.0, -0.0, -0.0, -0.0, -0.0, -0.0, -0.0, -0.0, -0.0, -0.0, -0.0, -0.0, -0.0, -0.01, -0.01, -0.01, -0.02, -0.0, -0.0, -0.06, -0.06, 1.17, 1.17, -0.05, -0.05, 0.01, 0.01, 0.95, 0.95, -0.02, -0.02, -0.02, -0.02, 1.01, 1.01, -0.02, -0.02, -0.02, -0.02, 1.11, 1.06, -0.01, -0.01, -0.03, -0.03, 0.42, 0.17, -0.03, -0.03], "structure": {"cell_A": [[4.001, 4.001, 0.0], [-4.001, 4.001, 0.0], [0.0, 0.0, 50.4]], "symbols": "Ge Ge Ge Ge Ge Ge Ge Ge Ge Ge Ge Ge Ge Ge Ge Ge H H Ge Ge Ge Ge Ge Ge Ge Ge Ge Ge Ge Ge Ge Ge Ge Ge H H S S Co Co S S S S Co Co S S S S Co Co S S S S Co Co S S S S Co Co S S", "substrate_atoms": 36, "positions_from_the_learned_potential_A": [[0.01, 2.01, 8.35], [0.0, 0.01, 9.73], [-2.0, 4.01, 11.14], [2.0, 2.0, 12.56], [-0.0, 2.0, 13.98], [-0.0, 4.0, 15.39], [2.0, 4.0, 16.81], [-2.0, 6.0, 18.22], [0.0, 2.0, 19.64], [0.0, 0.0, 21.05], [-2.0, 4.0, 22.47], [-2.0, 6.0, 23.88], [-0.0, 2.0, 25.34], [0.01, 7.92, 26.73], [-2.01, 4.01, 28.18], [1.27, 2.05, 29.44], [1.19, 2.02, 7.41], [-1.19, 2.01, 7.41], [0.01, 6.01, 8.35], [0.0, 4.01, 9.73], [2.0, 4.01, 11.14], [-2.0, 2.0, 12.56], [-0.0, 6.0, 13.98], [-0.0, 8.0, 15.39], [-2.0, 4.0, 16.81], [-2.0, 2.0, 18.22], [0.0, 6.0, 19.64], [-0.0, 4.0, 21.05], [2.0, 4.0, 22.47], [2.0, 6.0, 23.88], [-0.0, 6.0, 25.25], [-0.01, 4.07, 26.73], [2.0, 4.03, 28.14], [-1.33, 1.98, 29.47], [1.19, 6.02, 7.41], [-1.19, 6.01, 7.41], [-0.16, 2.93, 42.99], [2.96, 3.81, 42.99], [-2.16, 5.81, 42.41], [1.84, 5.81, 42.41], [-0.16, 4.68, 41.82], [-3.28, 3.81, 41.82], [-1.28, 1.81, 40.32], [1.84, 2.68, 40.32], [-0.16, 7.81, 39.74], [-0.16, 3.81, 39.74], [0.96, 5.81, 39.15], [-2.16, 4.93, 39.15], [-0.16, 2.93, 37.66], [2.96, 3.81, 37.66], [-2.16, 5.81, 37.07], [1.84, 5.81, 37.07], [-0.16, 4.68, 36.48], [-3.28, 3.81, 36.48], [-1.28, 1.81, 34.99], [1.84, 2.68, 34.99], [-0.16, 7.81, 34.4], [-0.16, 3.81, 34.4], [0.96, 5.81, 33.82], [-2.16, 4.93, 33.82], [-0.16, 2.93, 32.32], [2.96, 3.81, 32.32], [-2.16, 5.81, 31.73], [1.84, 5.81, 31.73], [-0.16, 4.68, 31.15], [-3.28, 3.81, 31.15]], "relaxed_positions_A": [[0.01, 2.01, 8.35], [0.0, 0.01, 9.73], [-2.0, 4.01, 11.14], [2.0, 2.0, 12.56], [0.0, 2.0, 13.98], [0.0, 4.0, 15.39], [2.0, 4.0, 16.81], [-2.0, 6.0, 18.22], [0.0, 2.0, 19.64], [0.0, 0.0, 21.05], [-2.0, 4.0, 22.47], [-2.0, 6.0, 23.88], [0.0, 2.0, 25.34], [0.01, 7.92, 26.71], [-2.0, 4.01, 28.16], [1.3, 2.05, 29.43], [1.19, 2.02, 7.41], [-1.19, 2.01, 7.41], [0.01, 6.01, 8.35], [0.0, 4.01, 9.73], [2.0, 4.01, 11.14], [-2.0, 2.0, 12.56], [0.0, 6.0, 13.98], [0.0, 8.0, 15.39], [-2.0, 4.0, 16.81], [-2.0, 2.0, 18.22], [0.0, 6.0, 19.64], [0.0, 4.0, 21.05], [2.0, 4.0, 22.47], [2.0, 6.0, 23.88], [-0.0, 6.0, 25.24], [-0.01, 4.07, 26.72], [2.01, 4.03, 28.13], [-1.31, 1.99, 29.45], [1.19, 6.02, 7.41], [-1.19, 6.01, 7.41], [-0.18, 2.91, 43.05], [2.94, 3.79, 43.05], [-2.18, 5.79, 42.47], [1.82, 5.79, 42.47], [-0.18, 4.67, 41.88], [-3.3, 3.79, 41.88], [-1.3, 1.79, 40.39], [1.82, 2.67, 40.39], [-0.18, 7.79, 39.8], [-0.18, 3.79, 39.8], [0.94, 5.79, 39.22], [-2.18, 4.91, 39.22], [-0.18, 2.91, 37.72], [2.94, 3.79, 37.72], [-2.18, 5.79, 37.13], [1.82, 5.79, 37.13], [-0.18, 4.67, 36.55], [-3.3, 3.79, 36.55], [-1.3, 1.79, 35.02], [1.82, 2.67, 35.03], [-0.19, 7.8, 34.42], [-0.17, 3.79, 34.42], [0.96, 5.81, 33.84], [-2.16, 4.93, 33.85], [-0.15, 2.95, 32.27], [2.94, 3.81, 32.25], [-2.16, 5.74, 31.74], [1.84, 5.87, 31.74], [-0.14, 4.79, 31.1], [-3.22, 3.77, 31.14]], "largest_force_eV_per_A": 0.069}, "notes_on_the_results": {"warnings": ["Alone, the slab of Ge has states deep in its gap, as a face that isn't fully reconstructed does. Its bare levels, the dipole and the work may therefore be far from a real surface's, and so may the line-up where the crystals hardly bond.", "The Fermi level has reached r²SCAN's own valence band, whose carriers hold it back, so the barriers are less sure. The edges are read just behind the relaxed atoms.", "A negative barrier's size isn't reliable, since the edges were corrected after the charge had settled, and the k-mesh misses the band's extremum. It means that there is little or no barrier, and that the other is about the gap.", "Of CoS₂'s 10 moments, 2 collapsed in the joined cell. No other order was tried, and the values belong to those states."]}, "run_times": ["structure search with the learned potential PET-MAD and D3 (66 atoms): 185 s on 16 vCPUs (AMD EPYC).", "r²SCAN+rVV10 potentials and edges of a bulk crystal in our DFT code (2 atoms): 3 s on 16 vCPUs (AMD EPYC).", "HSE06 band edges of a bulk crystal in our DFT code (2 atoms): 4 s on 16 vCPUs (AMD EPYC).", "r²SCAN+rVV10 relaxation of a slab in our DFT code, 3 runs (30 to 66 atoms): 43 to 451 s each on 16 vCPUs (AMD EPYC).", "r²SCAN+rVV10 single point of a slab in our DFT code (66 atoms): 212 s on 60 vCPUs (Intel Xeon).", "r²SCAN+rVV10 single point of a slab in our DFT code, 2 runs (30 to 36 atoms): 37 to 45 s each on 16 vCPUs (AMD EPYC)."]}